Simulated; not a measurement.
{"series": "Wet etching by H₂O₂ with H₃O⁺, as an oxidant, with 3 further water molecules: Ga(OH)₂(H₂O) bound to an element of group V", "what_changes": "the group that leaves", "about": "These values are gathered from the members' own records, and the series may have further members that aren't given here. A pair of members is compared in the methods that have both. The methods disagree on it if two put it in opposite orders, each by more than any stated margin, and it's otherwise too close to tell if one is within that margin. Signs are counted likewise. A percentage is null where the mean size is within the margin. Agreement between methods doesn't show that they're right.", "quantities": [{"quantity": "the free-energy barrier at 25 °C, in kJ/mol, as the largest rise from the separate reactants, their complex or an intermediate", "methods_and_checks": ["Each cluster is a free molecule, whose name gives the bond that breaks after a dash, or as atoms 1 and 2 of its SMILES, and one step's rate isn't a film's etch rate. The functionals' values are def2-TZVPD single points by PySCF 2.15.1, in SMD water unless another continuum is named, on B3LYP-D4's structures, which a learned potential proposed, and with B3LYP-D4's vibrations. Any CCSD(T) is Psi4 1.11's DLPNO, with MP2's correction to the basis limit and ωB97M-V's solvation. The separate reactants are the cluster alone, and the etchant with its waters, each at 1 mol/L but for water, which is pure. Every method's barrier is along the path whose top is the lowest found by ωB97M-V, though it may start from a minimum beside that path, and every method's highest free energy is on that same path, which needn't be the lowest by the other methods. These calculations missed their check against measurements. ωB97M-V's barriers are 13 kJ/mol (17%) off on average for molecules in water, and order 49 of 53 clearly different pairs rightly, but its differences are about as far off as the measured ones are large. Against films' etch rates it's 27 kJ/mol (30%) off for Si, Ge and their compounds, and 44 (54%) too low for metals' oxides. It orders only 24 of 35 clear pairs of films rightly, and wrongly makes nitride faster than silica in dilute HF, and Ge slower than Si in H₂O₂.", "A metal starts with at most four neighbours here, fewer than it has in many solids, and so may react far more easily than its film. Its levels include its uptake of water, which is taken to be fast, so they aren't like for like with a nonmetal's. It can take up only the case's own few waters, which it shares with any second metal, so it may still have too few.", "In our oxidations by peroxides, ωB97M-V is on average 14 kJ/mol (about 12% of the barrier) above CCSD(T) at 100 highest saddles whose O–O is over 1.7 Å, by up to 49, but on average level with it at 292 shorter ones. So a barrier with a long O–O is probably too high, and its choice between two mechanisms with unlike O–O lengths is unreliable.", "The products' complex is the lowest oxidised form that was found, which may lie further steps beyond the last saddle.", "The etchant's parts start together, and the cost of bringing them together from a dilute bath is left out."], "members": [{"member": "Ga(OH)₂(H₂O)–PH₂", "note": "Oxidation in several steps. Its zero leaves out the coming together of H₂O₂ and H₃O⁺ from a dilute bath, whose free energy is +17 kJ/mol by ωB97M-V at 1 mol/L, from three waters round each.", "ωB97M-V": 100.1, "PBE0-D3(BJ)": 88.3, "r²SCAN-D4": 45.4, "LC-ωPBE-D3(BJ)": 117.2, "ωB97M-V in C-PCM": 97.4}, {"member": "Ga(OH)₂(H₂O)–AsH₂", "note": "Oxidation in several steps. Its zero leaves out the coming together of H₂O₂ and H₃O⁺ from a dilute bath, whose free energy is +17 kJ/mol by ωB97M-V at 1 mol/L, from three waters round each. Its record lists a doubt.", "ωB97M-V": 105.9, "PBE0-D3(BJ)": 96.1, "LC-ωPBE-D3(BJ)": 127.5, "ωB97M-V in C-PCM": 112.7}]}, {"quantity": "the path's highest free energy above the separate reactants at 25 °C, in kJ/mol", "methods_and_checks": ["Each cluster is a free molecule, whose name gives the bond that breaks after a dash, or as atoms 1 and 2 of its SMILES, and one step's rate isn't a film's etch rate. The functionals' values are def2-TZVPD single points by PySCF 2.15.1, in SMD water unless another continuum is named, on B3LYP-D4's structures, which a learned potential proposed, and with B3LYP-D4's vibrations. Any CCSD(T) is Psi4 1.11's DLPNO, with MP2's correction to the basis limit and ωB97M-V's solvation. The separate reactants are the cluster alone, and the etchant with its waters, each at 1 mol/L but for water, which is pure. Every method's barrier is along the path whose top is the lowest found by ωB97M-V, though it may start from a minimum beside that path, and every method's highest free energy is on that same path, which needn't be the lowest by the other methods. These calculations missed their check against measurements. ωB97M-V's barriers are 13 kJ/mol (17%) off on average for molecules in water, and order 49 of 53 clearly different pairs rightly, but its differences are about as far off as the measured ones are large. Against films' etch rates it's 27 kJ/mol (30%) off for Si, Ge and their compounds, and 44 (54%) too low for metals' oxides. It orders only 24 of 35 clear pairs of films rightly, and wrongly makes nitride faster than silica in dilute HF, and Ge slower than Si in H₂O₂.", "A metal starts with at most four neighbours here, fewer than it has in many solids, and so may react far more easily than its film. Its levels include its uptake of water, which is taken to be fast, so they aren't like for like with a nonmetal's. It can take up only the case's own few waters, which it shares with any second metal, so it may still have too few.", "In our oxidations by peroxides, ωB97M-V is on average 14 kJ/mol (about 12% of the barrier) above CCSD(T) at 100 highest saddles whose O–O is over 1.7 Å, by up to 49, but on average level with it at 292 shorter ones. So a barrier with a long O–O is probably too high, and its choice between two mechanisms with unlike O–O lengths is unreliable.", "The products' complex is the lowest oxidised form that was found, which may lie further steps beyond the last saddle.", "The etchant's parts start together, and the cost of bringing them together from a dilute bath is left out."], "members": [{"member": "Ga(OH)₂(H₂O)–PH₂", "ωB97M-V": 73.7, "PBE0-D3(BJ)": 51.7, "r²SCAN-D4": 8.7, "LC-ωPBE-D3(BJ)": 92.4, "ωB97M-V in C-PCM": 58.4}, {"member": "Ga(OH)₂(H₂O)–AsH₂", "ωB97M-V": 77.6, "PBE0-D3(BJ)": 60.3, "LC-ωPBE-D3(BJ)": 101.7, "ωB97M-V in C-PCM": 69.7}]}]}